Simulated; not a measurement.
{"material": "R-3m Y₂C(10-14) on I4/mmm Ca₄Bi₂O(001)", "family": "metals on semiconductors and insulators", "design": {"substrate": "Ca4Bi2O", "film": "Y2C", "fit": 1}, "method": "One abrupt interface between two stoichiometric slabs in vacuum, at 0 K, with the film strained to the substrate. Each crystal was relaxed beforehand in r²SCAN+rVV10 in VASP. The learned potential PET-MAD ranked its faces and endings, and with D3 chose the arrangement, and but for a ferromagnet set the film's thinning and inner displacements and each slab's far face, which DFT holds as they are. r²SCAN+rVV10 in our DFT code (PAW, 480 eV, dipole correction) relaxed up to 6 Å on each side of the interface, and the same atoms of each slab alone, for up to three pairs of endings. The values are those of the pair with the highest work of separation less what its two cuts cost in the potential. Band edges are those of the unstrained bulk crystals in HSE06, plus any spin–orbit shift from r²SCAN in VASP, lined up by the atoms' potentials in each slab's middle, and followed to the interface along any field there.", "check_against_measurements": {"summary": "The barriers were compared with published measurements on 249 pairs, whatever face was measured and with a pair's two barriers related by its measured gap, and were 0.45 eV off for electrons and 0.53 for holes (root mean square), with the largest misses on wide gaps. Their differences between two substrates under one metal beat predicting none, though for electrons only narrowly without the gaps of over 5 eV, but those between two metals on one substrate didn't: they were 0.44 eV off against 0.38, though 70% of those measured at 0.2 eV or more had the right sign. The works were compared with those of 62 pairs, mostly from liquid drops on ceramics or glass and then raised by 28% (the median by which the solid metals' calculated surface energies exceed their liquids' measured surface tensions), and were 0.76 J/m² too high on average, most of all on nitrides, SiC and diamond, and their differences were worse than predicting none (1.04 against 0.54 J/m²). The dipole is unchecked. Where two metals' barriers were calculated to differ by 0.65 eV or more, the measured difference was typically a third of that, so a ranking of metals is the calculation's, and may not hold in real contacts. The 25 electron barriers that were calculated at 0.6 eV or less, with 1.5 eV or more for holes, were 0.5 eV too low on average. About a fifth of the library was added after this comparison: most of its magnets, ordered alloys and semimetals, every crystal of over 24 atoms, and those with Pr, Nd or a noble gas. Eleven electron barriers with those metals, seven of them Cr's, were then 0.77 eV off, or 0.43 without Cr on BN, which was 2.2 eV too low. Three more were stopped unfinished.", "properties": {"electron barrier": {"bar": "missed, with an error in a change of substrate of 0.63 eV, against a bar of 0.40 and 1.31 for predicting no change", "least_change_taken_as_resolved": "0.65 eV"}, "hole barrier": {"bar": "missed, with an error in a change of substrate of 0.80 eV, against a bar of 0.40 and 1.71 for predicting no change", "least_change_taken_as_resolved": "0.8 eV"}}, "failed": {"a barrier's change between two metals on one substrate": "an error of 0.44 eV, against a bar of 0.40 and 0.38 for predicting no change", "work of separation": "an error in a change of 1.04 J/m², against a bar of 0.45 and 0.54 for predicting no change"}}, "known_limit": "Against measurements of liquid metals on crystals with a gap, this method's works of separation did worse than predicting no change. They are those of ideal, clean faces, and can be many times the measured ones, above all on diamond, SiC and nitrides. Our DFT code often warns that a k-mesh, which is shifted off Γ, lacks the crystal's symmetry. For 107 bulk crystals with that warning, the HSE06 gaps were within 0.1 eV of VASP's. Its effect on the slabs is untested.", "warnings": ["Nothing tests whether the two crystals would react, or whether this interface could be grown. Other faces, endings or oxygen contents can give very different values."], "substrate": {"formula": "Ca4Bi2O", "space_group": "I4/mmm", "lattice_lengths_A": [4.722, 4.722, 16.466], "face": "(001)", "cells_in_the_ending": 1, "outer_planes_before_relaxing": "Ca, Bi at 0.4 Å, Ca₂O at 2.7 Å", "hse06_gap_eV": 0.92, "spin_orbit_coupling_included": true, "bare_ionisation_energy_eV": 3.53, "bare_electron_affinity_eV": 2.6}, "film": {"formula": "Y2C", "space_group": "R-3m", "lattice_lengths_A": [3.61, 3.61, 18.305], "face": "(10-14)", "cells_in_the_ending": 1, "outer_planes_before_relaxing": "Y₂C, Y₂C at 2.7 Å", "bare_work_function_eV": 2.89}, "fit": "4 cells of Y₂C(10-14) on 5 of Ca₄Bi₂O(001), with [04-4-1] along [2-10], in 111.5 Å² and 165 atoms; the film is strained by +3.4% and +1.0% in the plane and −1.5% along its normal", "values": {"electron_barrier_eV": 0.19, "hole_barrier_eV": 0.73, "work_of_separation_J_per_m2": 0.78, "shortest_distance_across_A": 2.63, "interface_dipole_eV": 0.09}, "standard_errors": {}, "definitions": {"electron_barrier_eV": "The substrate's conduction edge less the Fermi level.", "hole_barrier_eV": "The Fermi level less the substrate's valence edge.", "work_of_separation_J_per_m2": "The energy to part the interface into two relaxed slabs, with the film still strained.", "shortest_distance_across_A": "The shortest distance between an atom of the substrate and one of the film.", "interface_dipole_eV": "How far joining raises the film's levels against the substrate's, from where a common vacuum level puts them."}, "search": ["the learned potential PET-MAD, with D3's dispersion, relaxed 32 placings, and has a work of separation of 0.99 J/m² for this one", "Ca₄Bi₂O ends, before relaxing and in one cell of its face, in Ca, Bi at 0.4 Å, Ca₂O at 2.7 Å", "Y₂C ends, before relaxing and in one cell of its face, in Y₂C, Y₂C at 2.7 Å"], "other_endings": [], "bonding": "shortest distance across 2.63 Å (C–Ca, the film's atom first); contacts within 1.17 times their covalent radii and 0.7 Å of both atoms' shortest: C–Ca 1.8 per nm² at 2.63–2.64 Å, Y–Bi 6.3 per nm² at 3.20–3.95 Å, Y–Ca 4.5 per nm² at 3.48–4.19 Å", "structure": {"cell_A": [[4.722, 9.444, 0.0], [-9.444, 4.722, 0.0], [0.0, 0.0, 48.0]], "symbols": "Ca Bi Ca Ca O Bi Ca Ca Bi Ca Ca O Bi Ca Ca Bi Ca Ca O Bi Ca Ca Bi Ca Ca O Bi Ca Ca Bi Ca Ca O Bi Ca Ca Bi Ca Ca O Bi Ca Ca Bi Ca Ca O Bi Ca Ca Bi Ca Ca O Bi Ca Ca Bi Ca Ca O Bi Ca Ca Bi Ca Ca O Bi Ca Ca Bi Ca Ca O Bi Ca Ca Bi Ca Ca O Bi Ca Ca Bi Ca Ca O Bi Ca Ca Bi Ca Ca O Bi Ca Ca Bi Ca Ca O Bi Ca Y C Y Y C Y Y C Y Y C Y Y C Y Y C Y Y C Y Y C Y Y C Y Y C Y Y C Y Y C Y Y C Y Y C Y Y C Y Y C Y Y C Y Y C Y Y C Y Y C Y", "substrate_atoms": 105, "positions_from_the_learned_potential_A": [[-4.72, 4.72, 6.69], [-2.37, 7.08, 6.84], [-2.36, 4.72, 9.22], [-4.72, 7.08, 9.22], [-4.72, 4.72, 9.16], [-2.36, 7.08, 11.54], [-4.72, 4.72, 11.91], [-2.36, 7.08, 14.77], [-4.72, 4.72, 15.14], [-4.72, 7.08, 17.46], [-2.36, 4.72, 17.46], [-2.36, 7.08, 17.46], [-4.72, 4.72, 19.77], [-2.36, 7.08, 20.14], [-4.72, 4.72, 23.0], [-2.36, 7.08, 23.37], [-2.34, 4.72, 25.65], [-4.71, 7.09, 25.61], [-4.7, 4.72, 25.7], [-2.42, 7.08, 28.11], [-0.03, 9.4, 28.23], [-4.72, 9.44, 6.69], [-2.37, 11.8, 6.84], [-2.36, 9.44, 9.22], [-4.72, 11.8, 9.22], [-4.72, 9.44, 9.16], [-2.36, 11.8, 11.54], [-4.72, 9.44, 11.91], [-2.36, 11.8, 14.77], [-4.72, 9.44, 15.14], [-4.72, 11.8, 17.46], [-2.36, 9.44, 17.46], [-2.36, 11.8, 17.46], [-4.72, 9.44, 19.77], [-2.36, 11.8, 20.14], [-4.72, 9.44, 23.0], [-2.36, 11.8, 23.37], [-2.37, 9.45, 25.68], [-4.72, 11.85, 25.68], [-4.73, 9.46, 25.77], [-2.34, 11.85, 28.0], [-4.66, 4.77, 28.1], [4.72, 9.44, 6.69], [-7.09, 7.08, 6.84], [-7.09, 4.72, 9.22], [-0.0, 2.36, 9.22], [4.72, 9.44, 9.16], [-7.08, 7.08, 11.54], [0.0, 0.0, 11.91], [-7.08, 7.08, 14.77], [0.0, 0.0, 15.14], [-0.0, 2.36, 17.46], [-7.08, 4.72, 17.46], [-7.08, 7.08, 17.46], [0.0, 0.0, 19.77], [-7.08, 7.08, 20.14], [0.0, 0.0, 23.0], [-7.08, 7.08, 23.37], [-7.09, 4.72, 25.6], [-0.01, 2.34, 25.64], [0.0, 0.0, 25.6], [-7.01, 7.08, 27.89], [-4.81, 9.46, 28.16], [-0.0, 4.72, 6.69], [2.36, 7.08, 6.84], [2.36, 4.72, 9.22], [-0.0, 7.08, 9.22], [-0.0, 4.72, 9.16], [2.36, 7.08, 11.54], [-0.0, 4.72, 11.91], [2.36, 7.08, 14.77], [-0.0, 4.72, 15.14], [0.0, 7.08, 17.46], [2.36, 4.72, 17.46], [2.36, 7.08, 17.46], [-0.0, 4.72, 19.77], [2.36, 7.08, 20.14], [-0.0, 4.72, 23.0], [2.36, 7.08, 23.37], [2.33, 4.74, 25.65], [-0.01, 7.05, 25.72], [-0.0, 4.71, 25.71], [2.37, 7.1, 28.2], [-9.26, 4.82, 28.48], [-0.0, 9.44, 6.69], [-2.37, 2.36, 6.84], [2.36, 9.44, 9.22], [-0.0, 11.8, 9.22], [-0.0, 9.44, 9.16], [-2.36, 2.36, 11.54], [-0.0, 9.44, 11.91], [-2.36, 2.36, 14.77], [-0.0, 9.44, 15.14], [-4.72, 2.36, 17.46], [2.36, 9.44, 17.46], [-2.36, 2.36, 17.46], [-0.0, 9.44, 19.77], [-2.36, 2.36, 20.14], [-0.0, 9.44, 23.0], [-2.36, 2.36, 23.37], [2.39, 9.43, 25.7], [0.01, 11.79, 25.65], [-0.0, 9.42, 25.83], [-2.4, 2.32, 28.06], [-0.06, 4.52, 28.41], [-3.14, 8.93, 41.31], [-8.17, 5.28, 41.12], [-7.12, 7.6, 41.15], [0.27, 4.16, 38.74], [-6.98, 7.65, 38.76], [-4.79, 6.41, 38.69], [-6.92, 7.67, 36.3], [-4.72, 6.43, 36.22], [-3.72, 8.75, 36.14], [-5.87, 9.95, 33.76], [-3.66, 8.72, 33.75], [-1.43, 7.49, 33.84], [-3.34, 8.79, 31.35], [-0.11, 4.18, 31.08], [-7.57, 7.4, 30.96], [-1.96, 5.39, 41.31], [-2.27, 11.18, 41.12], [-5.94, 4.06, 41.15], [-7.99, 5.34, 38.74], [-5.8, 4.11, 38.76], [-3.61, 2.87, 38.69], [-5.74, 4.12, 36.3], [-3.54, 2.89, 36.22], [-2.54, 5.21, 36.14], [-4.68, 6.45, 33.73], [-2.44, 5.24, 33.66], [-0.25, 4.01, 33.56], [-2.26, 5.42, 31.21], [-8.71, 5.07, 31.05], [-6.55, 3.75, 30.95], [-0.78, 1.84, 41.31], [-1.09, 7.64, 41.12], [-0.04, 9.96, 41.15], [-2.09, 11.24, 38.74], [0.1, 10.01, 38.76], [2.3, 8.78, 38.69], [0.16, 10.03, 36.3], [2.36, 8.79, 36.22], [-1.36, 1.66, 36.14], [-3.47, 2.97, 33.75], [-1.3, 1.73, 33.63], [-8.6, 5.16, 33.52], [-1.32, 1.78, 31.19], [-2.52, 11.04, 31.55], [-0.37, 9.97, 31.69], [-4.32, 12.47, 41.31], [0.09, 4.1, 41.12], [1.14, 6.42, 41.15], [-0.91, 7.7, 38.74], [1.28, 6.47, 38.76], [-5.97, 9.96, 38.69], [1.34, 6.48, 36.3], [-5.9, 9.98, 36.22], [-4.9, 12.29, 36.14], [2.42, 8.82, 33.77], [-4.89, 12.3, 33.7], [-2.72, 11.1, 33.84], [-4.83, 12.16, 31.3], [-1.1, 7.73, 31.55], [0.88, 6.46, 31.13]], "relaxed_positions_A": [[-4.72, 4.72, 6.69], [-2.37, 7.08, 6.84], [-2.36, 4.72, 9.22], [-4.72, 7.08, 9.22], [-4.72, 4.72, 9.16], [-2.36, 7.08, 11.54], [-4.72, 4.72, 11.91], [-2.36, 7.08, 14.77], [-4.72, 4.72, 15.14], [-4.72, 7.08, 17.46], [-2.36, 4.72, 17.46], [-2.36, 7.08, 17.46], [-4.72, 4.72, 19.77], [-2.36, 7.08, 20.14], [-4.72, 4.72, 23.0], [-2.36, 7.08, 23.37], [-2.33, 4.71, 25.66], [-4.7, 7.08, 25.63], [-4.7, 4.72, 25.69], [-2.4, 7.06, 28.08], [0.03, 9.34, 28.26], [-4.72, 9.44, 6.69], [-2.37, 11.8, 6.84], [-2.36, 9.44, 9.22], [-4.72, 11.8, 9.22], [-4.72, 9.44, 9.16], [-2.36, 11.8, 11.54], [-4.72, 9.44, 11.91], [-2.36, 11.8, 14.77], [-4.72, 9.44, 15.14], [-4.72, 11.8, 17.46], [-2.36, 9.44, 17.46], [-2.36, 11.8, 17.46], [-4.72, 9.44, 19.77], [-2.36, 11.8, 20.14], [-4.72, 9.44, 23.0], [-2.36, 11.8, 23.37], [-2.36, 9.45, 25.72], [-4.72, 11.84, 25.7], [-4.72, 9.46, 25.75], [-2.32, 11.84, 28.03], [-4.65, 4.76, 28.16], [4.72, 9.44, 6.69], [-7.09, 7.08, 6.84], [-7.09, 4.72, 9.22], [-0.0, 2.36, 9.22], [4.72, 9.44, 9.16], [-7.08, 7.08, 11.54], [0.0, 0.0, 11.91], [-7.08, 7.08, 14.77], [0.0, 0.0, 15.14], [0.0, 2.36, 17.46], [-7.08, 4.72, 17.46], [-7.08, 7.08, 17.46], [0.0, 0.0, 19.77], [-7.08, 7.08, 20.14], [0.0, 0.0, 23.0], [-7.08, 7.08, 23.37], [-7.09, 4.71, 25.63], [-0.0, 2.34, 25.63], [0.01, -0.0, 25.5], [-7.03, 7.07, 27.91], [-4.84, 9.45, 28.2], [-0.0, 4.72, 6.69], [2.36, 7.08, 6.84], [2.36, 4.72, 9.22], [-0.0, 7.08, 9.22], [-0.0, 4.72, 9.16], [2.36, 7.08, 11.54], [0.0, 4.72, 11.91], [2.36, 7.08, 14.77], [0.0, 4.72, 15.14], [0.0, 7.08, 17.46], [2.36, 4.72, 17.46], [2.36, 7.08, 17.46], [0.0, 4.72, 19.77], [2.36, 7.08, 20.14], [0.0, 4.72, 23.0], [2.36, 7.08, 23.37], [2.33, 4.73, 25.65], [-0.0, 7.05, 25.71], [0.0, 4.71, 25.57], [2.37, 7.07, 28.13], [-9.25, 4.85, 28.56], [-0.0, 9.44, 6.69], [-2.37, 2.36, 6.84], [2.36, 9.44, 9.22], [-0.0, 11.8, 9.22], [-0.0, 9.44, 9.16], [-2.36, 2.36, 11.54], [0.0, 9.44, 11.91], [-2.36, 2.36, 14.77], [0.0, 9.44, 15.14], [-4.72, 2.36, 17.46], [2.36, 9.44, 17.46], [-2.36, 2.36, 17.46], [0.0, 9.44, 19.77], [-2.36, 2.36, 20.14], [0.0, 9.44, 23.0], [-2.36, 2.36, 23.37], [2.39, 9.43, 25.7], [0.02, 11.79, 25.68], [0.0, 9.42, 25.78], [-2.36, 2.31, 28.04], [-0.05, 4.49, 28.49], [-3.23, 8.94, 41.37], [-8.26, 5.29, 41.18], [-7.2, 7.61, 41.22], [0.19, 4.17, 38.81], [-7.07, 7.66, 38.82], [-4.87, 6.42, 38.76], [-7.0, 7.67, 36.36], [-4.81, 6.44, 36.29], [-3.8, 8.76, 36.2], [-5.93, 9.97, 33.82], [-3.69, 8.73, 33.79], [-1.46, 7.52, 33.85], [-3.38, 8.82, 31.41], [-0.1, 4.2, 31.12], [-7.55, 7.44, 31.04], [-2.05, 5.39, 41.37], [-2.35, 11.19, 41.18], [-6.02, 4.07, 41.22], [-8.08, 5.35, 38.81], [-5.89, 4.12, 38.82], [-3.69, 2.88, 38.76], [-5.82, 4.13, 36.36], [-3.63, 2.9, 36.29], [-2.62, 5.21, 36.2], [-4.74, 6.46, 33.8], [-2.48, 5.25, 33.7], [-0.29, 4.02, 33.63], [-2.27, 5.44, 31.26], [-8.7, 5.13, 31.12], [-6.56, 3.8, 31.05], [-0.87, 1.85, 41.37], [-1.17, 7.65, 41.18], [-0.12, 9.97, 41.22], [-2.17, 11.25, 38.81], [0.01, 10.02, 38.82], [2.21, 8.78, 38.76], [0.08, 10.03, 36.36], [2.28, 8.8, 36.29], [-1.44, 1.67, 36.2], [-3.54, 2.99, 33.83], [-1.33, 1.75, 33.69], [-8.63, 5.17, 33.62], [-1.34, 1.78, 31.26], [-2.58, 11.1, 31.6], [-0.39, 10.02, 31.66], [-4.41, 12.48, 41.37], [0.01, 4.11, 41.18], [1.06, 6.43, 41.22], [-0.99, 7.71, 38.81], [1.2, 6.48, 38.82], [-6.05, 9.96, 38.76], [1.26, 6.49, 36.36], [-5.99, 9.98, 36.29], [-4.98, 12.3, 36.2], [2.34, 8.83, 33.83], [-4.93, 12.33, 33.77], [-2.74, 11.12, 33.9], [-4.85, 12.2, 31.37], [-1.11, 7.76, 31.54], [0.89, 6.52, 31.17]], "largest_force_eV_per_A": 0.046}, "run_times": ["structure search with the learned potential PET-MAD and D3 (165 atoms): 177 s on 16 vCPUs (AMD EPYC).", "r²SCAN+rVV10 potentials and edges of a bulk crystal in our DFT code (7 atoms): 9 s on 16 vCPUs (Intel Xeon).", "HSE06 band edges of a bulk crystal in our DFT code (7 atoms): 7 s on 16 vCPUs (AMD EPYC).", "r²SCAN+rVV10 relaxation of a slab in our DFT code, 3 runs (60 to 165 atoms): 68 to 431 s each on 16 vCPUs (AMD EPYC).", "r²SCAN+rVV10 single point of a slab in our DFT code (165 atoms): 377 s on 60 vCPUs (AMD EPYC).", "r²SCAN+rVV10 single point of a slab in our DFT code, 2 runs (60 to 105 atoms): 47 to 643 s each on 16 vCPUs (AMD EPYC, Intel Xeon)."]}